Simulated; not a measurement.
{"reaction": "SnCl4 + Zn(C2H5)2 → Sn(C2H5)Cl3 + Zn(C2H5)Cl", "what": "Exchange of ligands in the gas: Cl on Sn changes places with C2H5 on the Zn of Zn(C2H5)2.", "about": "One reaction of two uncharged molecules in the gas. The first is a precursor for atomic layer or chemical vapour deposition, a fragment of one or the product of its earlier exchanges, and the other a co-reactant, etchant, by-product or radical that it may meet. Such reactions run where doses overlap, and are only analogues of those on a surface. The reaction was listed by rule, so the same pair may react faster in another way, and its molecules may never have been made. Each is taken as a monomer, though some, such as BH3 and many of Al's, dimerise. Formulas show which atoms are joined, and no multiple bonds.", "method": {"program": "PySCF 2.15.1, in Gaussian basis sets with density fitting. Elements beyond Kr have scalar-relativistic core potentials, and lighter ones no relativity.", "search": "The learned potential OrbMol-v2 searched each molecule's shapes, conformers and spins. It sought the path from random guesses with the bonds half made, and by drawing the free molecules together, and followed each saddle down on both sides. Isomers of one complex are taken to interconvert freely.", "structures": "The lowest few forms of each molecule and the lowest path's saddles were relaxed in ωB97X-D3(BJ), in def2-TZVP with def2-SVP on C and H. So were that path's intermediates, and the reactants' complex and the deepest one where the potential binds them by over 34 kJ/mol, in one whole spin. That functional also gave the harmonic vibrations (by finite differences), the dipoles, the Mayer bond orders and the Hirshfeld charges, whose free atoms are spherical, spin-restricted Hartree–Fock ones.", "energies": "Single points on those structures in def2-TZVPD, with no counterpoise correction. ωB97M-V is the main method, and each molecule has the spin that is lowest in it. Open shells are unrestricted, and so is a singlet saddle, pair's complex or molecule with a partly filled d shell, where ωB97X-D3(BJ) finds that lower. Those states were tested for stability only in that functional, from which the others start. The d⁰ molecules of Cr, Ru and Os were tested too, unless a doubt says otherwise, but are taken as open shells only where all four functionals prefer that by 8 kJ/mol or more, since exact exchange favours it. Other singlet molecules are restricted and untested. r²SCAN has no exact exchange, and usually puts barriers too low. Spin–orbit coupling is left out, but for the levels of free O, OH and halogen atoms, which are from separate first-order PBE0 runs in our DFT code.", "CCSD(T)": "On restricted Hartree–Fock orbitals with a frozen core, in def2-TZVPP, plus MP2's change on going to def2-QZVPP. It isn't extrapolated to a complete basis. Transition metals' outer s and p shells, and the d shells of Ga to Br and In to I, are correlated in these valence bases with no counterpoise correction, which overbinds their saddles and complexes (by up to 26 kJ/mol, or 39%, in a few tests in MP2).", "thermal_terms": "Ideal gases at 1 bar, of rigid rotors with unscaled harmonic vibrations, each in one conformer. The entropy of modes under about 100 cm⁻¹ is damped by Grimme's formula. All the methods share these terms.", "rates": "Transition-state theory from the free reactants over each saddle, with Eckart's tunnelling. That is in series with their meeting, as hard spheres 5 Å across, and with the products' parting, by detailed balance with such a meeting (or for a single product, with its falling apart at kT/h). They're forward rates, in the limit of high pressure, with any complex in a steady state. An error of 10 kJ/mol changes one eightfold at 300 °C. The shared entropies' error can be tenfold too, and isn't in the spread."}, "known_errors": ["Against measurements on small molecules, ωB97M-V missed three of our five marks. Its reaction enthalpies are off by 7 kJ/mol on average (8%) in 27 cases with no transition metal, which passed, and by 20 (24%) in 14 with one, which missed. Its 16 rates of abstraction are off threefold on average, which passed. Its 12 other rates are off twentyfold, and their changes between like cases by 106%, which missed. The worst are its only two of transition metals: Ti(NMe2)4 with NH3 is ten million times too slow, for no known reason, and Fe(CO)4 with H2, which changes spin, 20,000 times too fast. Its 20 activation energies are off by 7 kJ/mol (42%), which missed. In that order CCSD(T), which lacks that Ti case, is off by 6%, 16%, elevenfold, eightfold and 21%. Four more cases have no calculated rate. Nearly all the rates are of silanes and germanes, and none is of Mo, W, Ru, Rh or Ir, nor of an exchange between centres, a silylation, an addition to an oxo or a transfer of O.", "In 47 random cases with a rate, most of them small, a separate search from other random starts gave one over ten times higher in 1 (2%), by 300,000 times, and over ten times lower in 2.", "DFT refines only the potential's lowest saddle for a stage, unless that fails. "], "molecules": {"SnCl4": {"spin": "singlet", "reacting_bonds": ["Sn–Cl 2.28 Å, order 1.04"], "charges_e": ["Sn +0.56"], "dipole_D": 0.02, "symmetry_number": 12}, "Zn(C2H5)2": {"spin": "singlet", "reacting_bonds": ["Zn–C 1.96 Å, order 0.97"], "charges_e": ["Zn +0.48"], "dipole_D": 0.13, "symmetry_number": 2}, "Sn(C2H5)Cl3": {"spin": "singlet", "reacting_bonds": ["Sn–C 2.11 Å, order 1.02"], "charges_e": ["Sn +0.54"], "dipole_D": 3.71, "symmetry_number": 1}, "Zn(C2H5)Cl": {"spin": "singlet", "reacting_bonds": ["Zn–Cl 2.11 Å, order 1.02"], "charges_e": ["Zn +0.50"], "dipole_D": 2.61, "symmetry_number": 1}}, "reaction_enthalpy_at_298_K_kJ_mol": {"ωB97M-V": -105.7, "PW6B95-D3(BJ)": -106.3, "PBE0-D3(BJ)": -107.1, "r²SCAN-D4": -104.9, "CCSD(T)": -104.5, "range": "2.6 kJ/mol, 2% of their mean size", "signs": "agree"}, "of_which_zero_point_kJ_mol": 3.5, "reaction_entropy_at_298_K_J_mol_K": 12.0, "ωB97M-V_reaction_free_energy_at_1_bar_kJ_mol": {"100 °C": -110.1, "200 °C": -111.2, "300 °C": -112.2, "400 °C": -113.2}, "paths": [{"whole_spin": "singlet", "tries": 184, "path": "The lowest found. A lower one may exist.", "stages": [{"imaginary_mode_cm-1": "80i", "enthalpy_over_the_free_reactants_at_298_K_kJ_mol": {"ωB97M-V": 6.8, "PW6B95-D3(BJ)": 0.6, "PBE0-D3(BJ)": 4.5, "r²SCAN-D4": 1.1, "range": "6.2 kJ/mol, of values near zero", "signs": "too near zero to tell"}, "of_which_zero_point_kJ_mol": 3.5, "entropy_at_298_K_J_mol_K": -180.9, "parting": ["Sn–Cl 2.32 Å, order 0.92", "Zn–C 2.01 Å, order 0.78"], "forming": ["Sn–C 2.79 Å, order 0.26", "Zn–Cl 2.83 Å, order 0.14"], "other_bonds_between_the_two": ["Cl–Zn 2.88 Å, order 0.13"], "charge_on_the_first_reactants_atoms_e": -0.03, "structure_Å": "Sn 0.00 0.00 0.00; Cl 0.07 2.27 -0.38; Cl 2.12 -0.53 -0.77; Cl -0.20 0.09 2.31; Cl -1.77 -0.54 -1.35; Zn 1.47 -2.11 1.48; C -0.17 -2.74 0.51; H -1.17 -2.27 0.52; H -0.30 -3.50 1.32; C 0.10 -3.45 -0.82; H 0.22 -2.73 -1.65; H 1.04 -4.03 -0.78; H -0.71 -4.14 -1.10; C 3.09 -2.01 2.57; H 3.88 -2.60 2.07; H 2.90 -2.52 3.53; C 3.57 -0.58 2.82; H 3.78 -0.05 1.87; H 4.49 -0.55 3.42; H 2.82 0.02 3.36"}], "lowest_complexes_found": [{"what": "the products' complex", "enthalpy_over_the_free_reactants_at_298_K_kJ_mol": {"ωB97M-V": -145.3, "PW6B95-D3(BJ)": -149.5, "PBE0-D3(BJ)": -144.2, "r²SCAN-D4": -143.9, "range": "5.6 kJ/mol, 4% of their mean size", "signs": "agree"}, "entropy_at_298_K_J_mol_K": -161.7, "parting": ["Sn–Cl 3.06 Å, order 0.19", "Zn–C 4.69 Å, order 0.00"], "forming": ["Sn–C 2.11 Å, order 1.04", "Zn–Cl 2.19 Å, order 0.80"], "other_bonds_between_the_two": ["Cl–Zn 2.83 Å, order 0.15", "Cl–Zn 2.81 Å, order 0.16"], "charge_on_the_first_reactants_atoms_e": -0.25}]}], "rates": {"°C": [100, 200, 300, 400], "log10_rate_constant_cm3_per_molecule_and_s": {"ωB97M-V": [-16.9, -16.6, -16.4, -16.2], "PW6B95-D3(BJ)": [-16.0, -15.9, -15.8, -15.7], "PBE0-D3(BJ)": [-16.6, -16.3, -16.1, -16.0], "r²SCAN-D4": [-16.1, -16.0, -15.8, -15.7], "range": [0.9, 0.7, 0.6, 0.5]}, "ωB97M-V_log10_chance_per_collision": [-7.3, -7.0, -6.8, -6.7], "ωB97M-V_limited_at_300_°C_by": "a saddle", "ωB97M-V_tunnelling_factor_at_the_highest_saddle": [1.0, 1.0, 1.0, 1.0]}, "run_times": ["search over shapes, conformers and spins, with the learned potential OrbMol-v2, 4 runs (5 to 15 atoms): 13 to 30 s each on 4 vCPUs (AMD EPYC, Intel Xeon).", "ωB97X-D3(BJ) relaxations and vibrations, and single points in four functionals, in PySCF, 3 runs (5 to 15 atoms): 148 to 384 s each on 8 vCPUs (AMD EPYC, Intel Xeon).", "ωB97X-D3(BJ) relaxations and vibrations, and single points in four functionals, in PySCF (9 atoms): 205 s on 4 vCPUs (AMD EPYC).", "search for a reaction's path, with the learned potential OrbMol-v2, 2 runs (20 atoms): 592 to 795 s each on 16 vCPUs (AMD EPYC).", "ωB97X-D3(BJ) saddle search and vibrations, and single points in four functionals, in PySCF (20 atoms): 1,835 s on 16 vCPUs (AMD EPYC).", "ωB97X-D3(BJ) relaxation of a complex, its vibrations, and single points in four functionals, in PySCF (20 atoms): 2,116 s on 16 vCPUs (AMD EPYC).", "CCSD(T) in a triple-zeta basis, and MP2 in that and a quadruple-zeta one, in PySCF, 2 runs (5 to 9 atoms): 290 to 350 s each on 8 vCPUs (AMD EPYC).", "CCSD(T) in a triple-zeta basis, and MP2 in that and a quadruple-zeta one, in PySCF, 2 runs (11 to 15 atoms): 1,083 to 1,568 s each on 16 vCPUs (AMD EPYC)."]}